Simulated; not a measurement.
{"property": "nucleation of a metal on a surface: a small cluster, flat against heaped", "metal": "Mn", "atoms": 5, "substrate": "Ru(0001), with a quarter layer of O in hcp hollows (2×2)", "series": ["Mn clusters on Ru(0001), with a quarter layer of O in hcp hollows (2×2), by the number of atoms", "Clusters of 5 atoms on Ru(0001), with a quarter layer of O in hcp hollows (2×2), by the metal", "Clusters of 5 Mn atoms, by the substrate"], "slab": "The slab was cut from the bulk crystal, with 4 atomic layers. The lowest 2 are held at the bulk's places. Its cell has 68 atoms.", "method": "Plane-wave PAW DFT, with a dipole correction, a 3×3 k-mesh and 0.15 eV of Gaussian smearing, from which the energies are extrapolated to none. r²SCAN+rVV10 (cutoff 570 eV) chose the structures. RPBE (510 eV) and PBEsol (510 eV) relaxed those again wherever they give a value, with no wider search. All are on r²SCAN+rVV10's lattice. In the DFT code each final energy had a search for lower electronic states with collinear spins, which doesn't try every magnetic order. There is no spin–orbit, zero-point or thermal term, and no vibrations were calculated. The free atom is in each method's lowest state, which needn't be the real atom's.", "search": "The learned potentials PET-MAD-S v1.6.0 and PET-OMat-S v1.0.0 (with D3) and a third one relaxed 530 random, grown and altered starts, and any that split or came within 4.3 Å of its periodic image was dropped. r²SCAN+rVV10 at 450 eV on a 2×2 k-mesh shifted off Γ began to relax 25 of their low structures, and went on with 9, of which 4 had the full settings. A potential also chose some of the relaxations' steps, but every structure here ends on DFT's own forces (at most 0.06 eV/Å, or 0.08 in the other relaxed methods).", "definitions": "A cluster is heaped if an atom sits on top of others, or stands over 1.2 Å above one and clearly further from the slab, so an upright one counts. Any other is called flat, and can be tilted, puckered or even three-dimensional. Either may be a saddle. One under which a bond of the slab has parted counts apart, as reacted. Reactions, alloying and defects weren't searched for. But for their difference, the energies are of the lower of flat and heaped, and a positive binding is a gain.", "known_errors": "This method missed our own marks against measurements. In r²SCAN+rVV10, dimers' binding on metals had a median error of 47% (0.09 eV; always guessing the measured median gives 34%), too strong in 6 of 14, with the right sign in 10 of 11 changes over 0.1 eV. Lone atoms' binding, nearly all on metals, had a median error of 26% (0.53 eV; always guessing the measured median gives 15%), too strong in 21 of 26, with the right sign in 48 of 62 changes over 0.1 eV. Whether the flat cluster of six is the lower gave the observed wetting in 50 of 59 pairs, and wrongly said 'wets' in 9 and 'does not wet' in 0, while guessing that metals alone are wetted gets 50. No nitride, silica or passivated face was among these. A search of twice the effort from another seed, on 25 random pairs of this sort, ended over 0.1 eV lower for 8 of 129 structures and as much higher for 1 (by at most 1.2 eV, or 11% of that one's binding against free atoms). It found 6 forms that the first hadn't, and missed 3. With a denser mesh (and a metal one layer thicker) or a wider sheet, the binding per atom of 12 clusters of four against free atoms moved by at most 0.09 eV (2%). Heaped less flat moved by at most 0.11 eV (10% of its mean size), but for one case whose new search missed the lowest heap, by 2.0 eV.", "doubts": ["Some of these results are doubtful; see the notes after them."], "energies_eV": {"heaped less flat, for the whole cluster (positive if flat is lower)": {"r²SCAN+rVV10": 1.09, "PBEsol": 0.61}, "binding per atom, against lone adatoms": {"r²SCAN+rVV10": 0.2, "RPBE": 0.29, "PBEsol": 0.38}, "binding of the last atom, against a lone adatom": {"r²SCAN+rVV10": 0.14, "RPBE": 0.22, "PBEsol": 0.32}, "binding per atom, against free atoms": {"r²SCAN+rVV10": 3.43, "RPBE": 2.82, "PBEsol": 3.87}, "binding against two clusters, of 3 and 2 atoms": {"r²SCAN+rVV10": -0.03, "RPBE": 0.27, "PBEsol": 0.42}}, "agreement_on_the_sign": {"heaped less flat, for the whole cluster (positive if flat is lower)": "all 2 methods agree", "binding per atom, against lone adatoms": "all 3 methods agree"}, "changes_of_form": ["In RPBE the heaped cluster reacted with the surface."], "reacted_over_the_lowest_intact_in_r²SCAN+rVV10_eV": -3.8, "structures_in_r²SCAN+rVV10": {"surface_cell_ang": [[10.79, 0.0], [-5.39, 9.34]], "flat": {"shape": "planar", "raised_atoms": 0, "distances_between_neighbours_ang": [2.61, 2.68, 2.69, 2.7, 2.72, 2.75, 2.89], "each_atom's_nearest_in_the_slab_ang": ["O 1.95", "O 1.95", "Ru 2.53, Ru 2.63, Ru 2.65", "O 1.93", "Ru 2.57, Ru 2.60, Ru 2.61"], "heights_over_the_clean_slab's_highest_atom_but_H_ang": [1.09, 1.15, 1.0, 1.06, 0.99], "largest_move_of_a_slab_atom_but_H_ang": 0.24, "bader_charge_e": 2.64, "atoms'_Hirshfeld_moments_muB": [4.2, -4.1, -4.5, -4.1, 4.4], "moment_of_the_cell_muB": -3.8, "work_function_eV": 4.0, "binding_within_the_cluster_lifted_off_and_frozen_eV": 4.65, "binding_of_that_frozen_cluster_to_the_slab_eV": 12.5, "distance_to_its_periodic_image_ang": 5.2, "atoms_from_its_middle_ang": ["Mn -1.34 -1.30 0.03", "Mn 0.05 0.91 0.09", "Mn -2.84 0.94 -0.06", "Mn 1.35 -1.43 0.01", "Mn 2.79 0.88 -0.07"], "nearest_slab_atoms_ang": ["O 2.78 -2.36 -0.87", "O -2.67 -2.37 -0.89", "O 0.07 2.59 -0.90", "Ru -3.97 1.66 -2.21", "Ru 4.06 1.65 -2.17", "Ru 2.78 -0.62 -2.19", "Ru 1.46 1.67 -2.17", "Ru -2.68 -0.62 -2.17", "Ru 0.07 -0.66 -2.18", "Ru -1.36 1.66 -2.13", "Ru 1.35 -3.06 -2.19", "Ru -1.22 -3.06 -2.17", "O -5.34 2.52 -0.99"]}, "heaped": {"shape": "three-dimensional", "raised_atoms": 1, "distances_between_neighbours_ang": [2.49, 2.49, 2.59, 2.59, 2.75, 2.75, 2.89, 2.98, 3.08], "each_atom's_nearest_in_the_slab_ang": ["O 4.22", "O 1.91", "O 1.95", "Ru 2.60, Ru 2.60, Ru 2.68", "O 1.91"], "heights_over_the_clean_slab's_highest_atom_but_H_ang": [3.08, 1.08, 1.09, 1.05, 1.08], "largest_move_of_a_slab_atom_but_H_ang": 0.23, "bader_charge_e": 2.26, "atoms'_Hirshfeld_moments_muB": [4.6, -4.0, 4.1, 4.4, -4.0], "moment_of_the_cell_muB": 4.0, "work_function_eV": 3.63, "binding_within_the_cluster_lifted_off_and_frozen_eV": 5.43, "binding_of_that_frozen_cluster_to_the_slab_eV": 10.62, "distance_to_its_periodic_image_ang": 7.3, "atoms_from_its_middle_ang": ["Mn 0.00 0.05 1.60", "Mn 1.49 0.04 -0.40", "Mn 0.00 2.15 -0.38", "Mn 0.00 -2.27 -0.43", "Mn -1.49 0.04 -0.39"], "nearest_slab_atoms_ang": ["O -2.88 -0.86 -1.34", "O 2.88 -0.86 -1.34", "O 0.00 3.88 -1.30", "Ru 1.33 -1.67 -2.58", "Ru -1.33 -1.67 -2.58", "Ru 0.00 0.70 -2.59", "Ru 2.73 0.78 -2.61", "Ru -2.73 0.78 -2.61", "Ru 0.00 -3.89 -2.57", "Ru -1.43 3.02 -2.60", "Ru 1.43 3.02 -2.60"]}, "reacted": {"shape": "planar", "distances_between_neighbours_ang": [2.79, 2.79, 2.8, 2.8, 2.86, 2.86, 2.88], "each_atom's_nearest_in_the_slab_ang": ["O 1.95, O 1.95", "O 1.88", "O 1.92, O 2.00", "O 1.92, O 2.00", "O 1.88"], "heights_over_the_clean_slab's_highest_atom_but_H_ang": [1.07, 0.87, 0.95, 0.95, 0.87], "slab_bonds_parted": {"O–Ru": 7}, "largest_move_of_a_slab_atom_but_H_ang": 2.43, "bader_charge_e": 4.95, "atoms'_Hirshfeld_moments_muB": [4.0, -4.0, 4.0, 4.0, -4.0], "moment_of_the_cell_muB": 2.1, "work_function_eV": 4.44, "distance_to_its_periodic_image_ang": 5.2, "atoms_from_its_middle_ang": ["Mn 0.00 -0.99 0.13", "Mn -2.79 -0.97 -0.07", "Mn 1.44 1.47 0.01", "Mn -1.43 1.47 0.01", "Mn 2.78 -0.98 -0.07"], "nearest_slab_atoms_ang": ["O 1.51 -0.15 1.03", "O -1.51 -0.15 1.03", "O 0.00 2.83 -0.29", "Ru -4.10 -1.73 -2.14", "Ru 4.09 -1.73 -2.14", "Ru 1.33 2.99 -2.07", "Ru -1.34 2.99 -2.08", "Ru -2.74 0.65 -2.11", "Ru 2.74 0.65 -2.11", "Ru 1.32 -1.77 -2.09", "Ru -1.33 -1.77 -2.09", "Ru 0.00 0.58 -2.13"]}}, "lone_adatom": {"binding_against_the_free_atom_eV": {"r²SCAN+rVV10": 3.23, "RPBE": 2.54, "PBEsol": 3.49}, "in_r²SCAN+rVV10": {"each_atom's_nearest_in_the_slab_ang": ["O 2.03"], "heights_over_the_clean_slab's_highest_atom_but_H_ang": [0.93], "largest_move_of_a_slab_atom_but_H_ang": 0.16, "bader_charge_e": 0.82, "atoms'_Hirshfeld_moments_muB": [4.6], "moment_of_the_cell_muB": 2.5, "work_function_eV": 4.5}}, "free_atom's_unpaired_electrons": {"r²SCAN+rVV10": 5.0, "RPBE": 5.0, "PBEsol": 5.0}, "clean_slab_in_r²SCAN+rVV10": {"work_function_eV": 5.3}, "other_runs": "Those of the lone adatom, the clean slab and the other references are in this pair's record of two atoms, and each smaller cluster's in its own.", "notes_on_the_results": {"doubts": ["With 4 and 5 Mn a learned potential gave a lower structure that came too near its periodic image, such as an endless chain, so a larger cell may hold a lower and longer shape.", "With 2, 3, 4 and 5 Mn a reacted structure lies lower in r²SCAN+rVV10, so the intact ones that the energies use are only metastable.", "The clean slab is magnetic in r²SCAN+rVV10, which may be an artefact, and the energies there include whatever of that magnetism the metal quenches."]}, "run_times": ["relaxations with a learned potential, and not DFT, 5 runs (73 atoms): 1 to 20 s each on one shared H100.", "search for a cluster's structures on the learned potential PET-MAD-S v1.6.0 (73 atoms): 724 s on 8 vCPUs (Intel Xeon).", "search for a cluster's structures on the learned potential PET-OMat-S v1.0.0 (73 atoms): 509 s on 8 vCPUs (AMD EPYC).", "r²SCAN+rVV10 points of a first look at a cluster, in the DFT code, 10 runs (73 atoms): 332 to 1,209 s each on 8 vCPUs (AMD EPYC, AMD EPYC 9755, Intel Xeon).", "r²SCAN+rVV10 points of a first look at a cluster (first steps chosen on PET-MAD-S v1.6.0, corrected to them), in the DFT code, 6 runs (73 atoms): 483 to 1,636 s each on 8 vCPUs (AMD EPYC, AMD EPYC 9755, Intel Xeon).", "r²SCAN+rVV10 points of a first look at a cluster (first steps chosen on PET-OMat-S v1.0.0, corrected to them), in the DFT code, 9 runs (73 atoms): 375 to 1,455 s each on 8 vCPUs (AMD EPYC, AMD EPYC 9755, Intel Xeon).", "r²SCAN+rVV10 points that relax a cluster, in the DFT code, 4 runs (73 atoms): 184 to 1,622 s each on 8 vCPUs (AMD EPYC, AMD EPYC 9755, Intel Xeon).", "r²SCAN+rVV10 points that relax a cluster (first steps chosen on PET-OMat-S v1.0.0, corrected to them), in the DFT code, 4 runs (73 atoms): 566 to 2,993 s each on 8 vCPUs (AMD EPYC, AMD EPYC 9755, Intel Xeon).", "r²SCAN+rVV10 points that relax a cluster (first steps chosen on PET-MAD-S v1.6.0, corrected to them), in the DFT code (73 atoms): 1,333 s on 8 vCPUs (AMD EPYC).", "r²SCAN+rVV10 points that relax a cluster, with the search for lower states, in the DFT code, 4 runs (73 atoms): 1,864 to 8,844 s each on 16 vCPUs (AMD EPYC, Intel Xeon).", "RPBE points that relax a cluster, with the search for lower states, in the DFT code, 3 runs (73 atoms): 821 to 3,070 s each on 16 vCPUs (Intel Xeon).", "PBEsol points that relax a cluster, with the search for lower states, in the DFT code, 2 runs (73 atoms): 603 to 1,348 s each on 16 vCPUs (AMD EPYC, Intel Xeon).", "r²SCAN+rVV10 single points of a cluster lifted off its slab, with the search for lower states, in the DFT code, 2 runs (5 atoms): 998 to 1,066 s each on 8 vCPUs (Intel Xeon)."]}